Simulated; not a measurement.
{"material": "P2₁/c MoO₂(10-1) on Pnnm RuAs₂(010)", "family": "metals on semiconductors and insulators", "design": {"substrate": "RuAs2", "film": "MoO2", "fit": 1}, "method": "One abrupt interface between two stoichiometric slabs in vacuum, at 0 K, with the film strained to the substrate. Indices are on the axes of each space group's standard setting. Each crystal was relaxed beforehand in r²SCAN+rVV10 in VASP. The learned potential PET-MAD ranked its faces and endings, and with D3 chose the arrangement, and but for magnetic metals and some other magnets set the film's thinning and inner displacements and each slab's far face, which DFT holds as they are. r²SCAN+rVV10 in our DFT code (PAW, 480 eV, dipole correction) relaxed up to 6 Å on each side of the interface, and the same atoms of each slab alone, for up to three pairs of endings. The values are those of the pair with the highest work of separation less the cost of its two cuts, which is the potential's less what the bare slabs gain in DFT. Band edges are those of the unstrained bulk crystals in HSE06, plus any spin–orbit shift from r²SCAN in VASP, lined up by the atoms' potentials in each slab's middle, and followed to the interface along any field there.", "check_against_measurements": {"summary": "The barriers were compared with published measurements on 249 pairs, whatever face was measured and with a pair's two barriers related by its measured gap, and were 0.45 eV off for electrons and 0.53 for holes (root mean square), with the largest misses on wide gaps. Their differences between two substrates under one metal beat predicting none, though for electrons only narrowly without the gaps of over 5 eV, but those between two metals on one substrate didn't: they were 0.44 eV off against 0.38, though 70% of those measured at 0.2 eV or more had the right sign. The works were compared with those of 62 pairs, mostly from liquid drops on ceramics or glass and then raised by 28% (the median by which the solid metals' calculated surface energies exceed their liquids' measured surface tensions), and were 0.76 J/m² too high on average, most of all on nitrides, SiC and diamond, and their differences were worse than predicting none (1.04 against 0.54 J/m²). The dipole is unchecked. Where two metals' barriers were calculated to differ by 0.65 eV or more, the measured difference was typically a third of that, so a ranking of metals is the calculation's, and may not hold in real contacts. The 25 electron barriers that were calculated at 0.6 eV or less, with 1.5 eV or more for holes, were 0.5 eV too low on average. About a fifth of the library was added after this comparison: most of its magnets, ordered alloys and semimetals, every crystal of over 24 atoms, and those with Pr, Nd or a noble gas. Eleven electron barriers with those metals, seven of them Cr's, were then 0.77 eV off, or 0.43 without Cr on BN, which was 2.2 eV too low. Three more were stopped unfinished.", "properties": {"electron barrier": {"bar": "missed, with an error in a change of substrate of 0.63 eV, against a bar of 0.40 and 1.31 for predicting no change", "least_change_taken_as_resolved": "0.65 eV"}, "hole barrier": {"bar": "missed, with an error in a change of substrate of 0.80 eV, against a bar of 0.40 and 1.71 for predicting no change", "least_change_taken_as_resolved": "0.8 eV"}}, "failed": {"a barrier's change between two metals on one substrate": "an error of 0.44 eV, against a bar of 0.40 and 0.38 for predicting no change", "work of separation": "an error in a change of 1.04 J/m², against a bar of 0.45 and 0.54 for predicting no change"}}, "known_limit": "Against measurements of liquid metals on crystals with a gap, this method's works of separation did worse than predicting no change. They are those of ideal, clean faces, and can be many times the measured ones, above all on diamond, SiC and nitrides.", "warnings": ["MoO₂ is taken to have no magnetic order, and so has no spin here, whether or not r²SCAN would give it a moment.", "Nothing tests how far the two crystals would react in time, or whether this interface could be grown. Other faces, endings or oxygen contents can give very different values."], "caution": "Some of these results are doubtful; see the notes after them.", "substrate": {"formula": "RuAs2", "space_group": "Pnnm", "lattice_lengths_A": [5.427, 6.193, 2.992], "face": "(010)", "cells_in_the_ending": 1, "outer_planes_before_relaxing": "As, Ru at 0.8 Å, As at 1.7 Å", "on_the_relaxed_bare_face": "each element's outermost atom lies at a depth of 0.0 Å for As and 1.0 Å for Ru", "hse06_gap_eV": 1.0, "r2scan_rvv10_gap_without_spin_orbit_coupling_eV": 0.62, "spin_orbit_coupling_included": true, "bare_ionisation_energy_eV": 5.89, "bare_electron_affinity_eV": 4.89}, "film": {"formula": "MoO2", "space_group": "P2_1/c", "lattice_lengths_A": [5.534, 4.865, 5.636], "face": "(10-1)", "cells_in_the_ending": 1, "outer_planes_before_relaxing": "O₂, Mo₂ at 1.1 Å, O₂ at 2.2 Å, O₂ at 2.5 Å (the cut goes through a plane of O₃, and leaves it partly filled, with O₂)", "on_the_relaxed_bare_face": "each element's outermost atom lies at a depth of 0.0 Å for O and 1.3 Å for Mo", "note": "The lattice lengths are the unstrained crystal's, and the bare levels the strained film's.", "bare_work_function_eV": 6.26}, "fit": "3 cells of MoO₂(10-1) on 5 of RuAs₂(010), with [101] along [100], in 81.2 Å² and 210 atoms; the film is strained by +2.5% and −2.5% in the plane and −0.5% along its normal", "values": {"electron_barrier_eV": -0.02, "hole_barrier_eV": 1.02, "work_of_separation_J_per_m2": 0.82, "shortest_distance_across_A": 1.8, "interface_dipole_eV": 1.39}, "standard_errors": {"electron_barrier_eV": 0.2, "hole_barrier_eV": 0.2, "interface_dipole_eV": 0.2}, "definitions": {"electron_barrier_eV": "The substrate's conduction edge less the Fermi level.", "hole_barrier_eV": "The Fermi level less the substrate's valence edge.", "work_of_separation_J_per_m2": "The energy to part the interface into two relaxed slabs, with the film still strained.", "shortest_distance_across_A": "The shortest distance between an atom of the substrate and one of the film.", "interface_dipole_eV": "How far joining raises the film's levels against the substrate's, from where a common vacuum level puts them.", "standard_errors": "Rough allowances for tied endings, a field in a slab, charge in r²SCAN's bands or a semimetal's gap on the k-mesh. They aren't statistical, and leave out the method's own error."}, "search": ["the learned potential PET-MAD, with D3's dispersion, relaxed 32 placings, and has a work of separation of 0.67 J/m² for this one", "RuAs₂ ends, before relaxing and in one cell of its face, in As, Ru at 0.8 Å, As at 1.7 Å", "MoO₂ ends, before relaxing and in one cell of its face, in O₂, Mo₂ at 1.1 Å, O₂ at 2.2 Å, O₂ at 2.5 Å (the cut goes through a plane of O₃, and leaves it partly filled, with O₂)"], "other_endings": [], "bonding": "shortest distance across 1.80 Å (O–As, the film's atom first); contacts within 1.17 times their covalent radii and 0.7 Å of both atoms' shortest: O–As 3.7 per nm² at 1.80–1.94 Å, O–Ru 3.7 per nm² at 2.25–2.29 Å, Mo–As 4.9 per nm² at 2.64–3.11 Å", "structure": {"cell_A": [[0.0, 5.427, 0.0], [-14.958, 0.0, 0.0], [0.0, 0.0, 50.4]], "symbols": "As Ru As As Ru As As Ru As As Ru As As Ru As As Ru As As Ru As As Ru As As Ru As As Ru As As Ru As As Ru As As Ru As As Ru As As Ru As As Ru As As Ru As As Ru As As Ru As As Ru As As Ru As As Ru As As Ru As As Ru As As Ru As As Ru As As Ru As As Ru As As Ru As As Ru As As Ru As As Ru As As Ru As As Ru As As Ru As As Ru As As Ru As As Ru As As Ru As As Ru As O O Mo Mo O O O O Mo Mo O O O O Mo Mo O O O O Mo Mo O O O O Mo Mo O O O O Mo Mo O O O O Mo Mo O O O O Mo Mo O O O O Mo Mo O O O O Mo Mo O O O O Mo Mo O O O O Mo Mo O O O O Mo Mo O O O O Mo Mo O O O O Mo Mo O O", "substrate_atoms": 120, "positions_from_the_learned_potential_A": [[-11.96, 4.52, 6.84], [-10.47, 2.79, 7.79], [-11.96, 0.96, 8.5], [-10.46, 3.65, 9.97], [-11.96, 0.01, 10.78], [-10.46, 1.77, 11.61], [-11.97, 4.5, 13.04], [-10.47, 2.71, 13.87], [-11.97, 0.93, 14.7], [-10.47, 3.64, 16.14], [-11.97, 0.0, 16.97], [-10.47, 1.79, 17.79], [-11.97, 4.5, 19.23], [-10.47, 2.71, 20.06], [-11.97, 0.93, 20.89], [-10.47, 3.64, 22.33], [-11.97, 0.0, 23.16], [-10.47, 1.79, 23.98], [-11.96, 4.47, 25.38], [-10.46, 2.72, 26.23], [-11.94, 0.92, 27.0], [-10.43, 3.64, 28.5], [-11.85, 0.06, 29.2], [-10.42, 1.86, 30.21], [-8.97, 4.52, 6.84], [-7.48, 2.79, 7.79], [-8.97, 0.96, 8.5], [-7.47, 3.65, 9.97], [-8.97, 0.01, 10.78], [-7.47, 1.77, 11.61], [-8.98, 4.5, 13.04], [-7.48, 2.71, 13.87], [-8.98, 0.93, 14.7], [-7.48, 3.64, 16.14], [-8.98, 0.0, 16.97], [-7.48, 1.79, 17.79], [-8.98, 4.5, 19.23], [-7.48, 2.71, 20.06], [-8.98, 0.93, 20.89], [-7.48, 3.64, 22.33], [-8.98, 0.0, 23.16], [-7.48, 1.79, 23.98], [-8.98, 4.5, 25.4], [-7.48, 2.72, 26.23], [-8.98, 0.91, 27.04], [-7.48, 3.76, 28.42], [-8.98, 0.03, 29.26], [-7.48, 1.79, 29.9], [-5.98, 4.52, 6.84], [-4.49, 2.79, 7.79], [-5.98, 0.96, 8.5], [-4.48, 3.65, 9.97], [-5.98, 0.01, 10.78], [-4.48, 1.77, 11.61], [-5.98, 4.5, 13.04], [-4.49, 2.71, 13.87], [-5.98, 0.93, 14.7], [-4.49, 3.64, 16.14], [-5.98, 0.0, 16.97], [-4.49, 1.79, 17.79], [-5.98, 4.5, 19.23], [-4.49, 2.71, 20.06], [-5.98, 0.93, 20.89], [-4.49, 3.64, 22.33], [-5.98, 0.0, 23.16], [-4.49, 1.79, 23.98], [-5.98, 4.47, 25.39], [-4.49, 2.72, 26.24], [-5.98, 0.92, 27.01], [-4.53, 3.7, 28.45], [-5.98, 0.04, 29.2], [-4.68, 1.9, 30.13], [-2.99, 4.52, 6.84], [-1.5, 2.79, 7.79], [-2.98, 0.96, 8.5], [-1.49, 3.65, 9.97], [-2.99, 0.01, 10.78], [-1.49, 1.77, 11.61], [-2.99, 4.5, 13.04], [-1.5, 2.71, 13.87], [-2.99, 0.93, 14.7], [-1.5, 3.64, 16.14], [-2.99, 0.0, 16.97], [-1.5, 1.79, 17.79], [-2.99, 4.5, 19.23], [-1.5, 2.71, 20.06], [-2.99, 0.93, 20.89], [-1.5, 3.64, 22.33], [-2.99, 0.0, 23.16], [-1.5, 1.79, 23.98], [-2.99, 4.51, 25.44], [-1.51, 2.72, 26.3], [-3.0, 0.92, 27.11], [-1.55, 3.7, 28.62], [-3.1, 0.04, 29.35], [-1.6, 1.76, 30.24], [-14.96, 4.52, 6.84], [-13.46, 2.79, 7.79], [-14.95, 0.96, 8.5], [-13.46, 3.65, 9.97], [-14.95, 0.01, 10.78], [-13.46, 1.77, 11.61], [0.0, 4.5, 13.04], [-13.46, 2.71, 13.87], [0.0, 0.93, 14.7], [-13.46, 3.64, 16.14], [0.0, 0.0, 16.97], [-13.46, 1.79, 17.79], [0.0, 4.5, 19.23], [-13.46, 2.71, 20.06], [0.0, 0.93, 20.89], [-13.46, 3.64, 22.33], [0.0, 0.0, 23.16], [-13.46, 1.79, 23.98], [-0.03, 4.5, 25.43], [-13.47, 2.73, 26.25], [-0.04, 0.92, 27.11], [-13.41, 3.83, 28.39], [-14.9, 0.02, 29.37], [-13.34, 1.8, 29.73], [-9.3, 2.15, 43.56], [-9.62, 4.8, 43.36], [-9.24, 0.84, 42.19], [-9.28, 3.39, 42.1], [-8.13, 4.83, 41.3], [-8.07, 2.09, 41.21], [-10.65, 0.76, 40.99], [-10.7, 3.41, 40.88], [-6.74, 4.93, 39.82], [-11.67, 1.95, 39.72], [-7.71, 3.46, 38.82], [-7.81, 0.69, 38.68], [-10.28, 4.8, 38.56], [-10.2, 2.03, 38.43], [-9.18, 3.55, 37.47], [-9.26, 0.55, 37.33], [-8.2, 2.07, 36.38], [-8.1, 4.72, 36.27], [-10.62, 3.4, 36.08], [-10.72, 0.64, 35.95], [-6.75, 2.15, 35.01], [-11.69, 4.59, 34.92], [-7.76, 0.66, 33.98], [-7.87, 3.35, 33.84], [-10.34, 1.96, 33.59], [-10.31, 4.66, 33.42], [-9.1, 0.71, 32.68], [-9.23, 3.15, 32.49], [-8.85, 4.76, 31.31], [-7.73, 1.99, 31.69], [-14.29, 2.15, 43.56], [-14.61, 4.8, 43.36], [-14.23, 0.84, 42.19], [-14.27, 3.39, 42.1], [-13.12, 4.83, 41.3], [-13.05, 2.09, 41.21], [-0.68, 0.76, 40.99], [-0.72, 3.41, 40.88], [-11.72, 4.93, 39.82], [-1.7, 1.95, 39.72], [-12.7, 3.46, 38.82], [-12.8, 0.69, 38.68], [-0.31, 4.8, 38.56], [-0.23, 2.03, 38.43], [-14.17, 3.55, 37.47], [-14.24, 0.55, 37.33], [-13.21, 2.07, 36.38], [-13.12, 4.73, 36.25], [-0.66, 3.41, 36.16], [-0.77, 0.64, 36.04], [-11.76, 2.15, 35.04], [-1.75, 4.59, 35.03], [-12.77, 0.68, 33.93], [-12.85, 3.37, 33.82], [-0.4, 2.04, 33.74], [-0.4, 4.74, 33.6], [-14.24, 0.78, 32.75], [-14.32, 3.28, 32.67], [-14.27, 4.79, 31.37], [-13.16, 2.07, 31.53], [-4.31, 2.15, 43.56], [-4.63, 4.8, 43.36], [-4.25, 0.84, 42.19], [-4.29, 3.39, 42.1], [-3.15, 4.83, 41.3], [-3.08, 2.09, 41.21], [-5.66, 0.76, 40.99], [-5.71, 3.41, 40.88], [-1.75, 4.93, 39.82], [-6.68, 1.95, 39.72], [-2.72, 3.46, 38.82], [-2.83, 0.69, 38.68], [-5.29, 4.8, 38.56], [-5.22, 2.03, 38.43], [-4.2, 3.55, 37.47], [-4.27, 0.55, 37.33], [-3.24, 2.07, 36.46], [-3.14, 4.73, 36.33], [-5.59, 3.4, 36.05], [-5.69, 0.63, 35.91], [-1.82, 2.16, 35.15], [-6.68, 4.57, 34.9], [-2.82, 0.68, 34.13], [-2.92, 3.36, 33.98], [-5.32, 1.96, 33.51], [-5.27, 4.65, 33.33], [-4.0, 0.7, 32.69], [-4.1, 3.14, 32.48], [-3.45, 4.75, 31.4], [-2.5, 1.96, 31.9]], "relaxed_positions_A": [[-11.96, 4.52, 6.84], [-10.47, 2.79, 7.79], [-11.96, 0.96, 8.5], [-10.46, 3.65, 9.97], [-11.96, 0.01, 10.78], [-10.46, 1.77, 11.61], [-11.97, 4.5, 13.04], [-10.47, 2.71, 13.87], [-11.97, 0.93, 14.7], [-10.47, 3.64, 16.14], [-11.97, 0.0, 16.97], [-10.47, 1.79, 17.79], [-11.97, 4.5, 19.23], [-10.47, 2.71, 20.06], [-11.97, 0.93, 20.89], [-10.47, 3.64, 22.33], [-11.97, 0.0, 23.16], [-10.47, 1.79, 23.98], [-11.96, 4.46, 25.39], [-10.45, 2.71, 26.23], [-11.94, 0.91, 26.99], [-10.43, 3.64, 28.48], [-11.86, 0.07, 29.18], [-10.41, 1.88, 30.2], [-8.97, 4.52, 6.84], [-7.48, 2.79, 7.79], [-8.97, 0.96, 8.5], [-7.47, 3.65, 9.97], [-8.97, 0.01, 10.78], [-7.47, 1.77, 11.61], [-8.98, 4.5, 13.04], [-7.48, 2.71, 13.87], [-8.98, 0.93, 14.7], [-7.48, 3.64, 16.14], [-8.98, 0.0, 16.97], [-7.48, 1.79, 17.79], [-8.98, 4.5, 19.23], [-7.48, 2.71, 20.06], [-8.98, 0.93, 20.89], [-7.48, 3.64, 22.33], [-8.98, 0.0, 23.16], [-7.48, 1.79, 23.98], [-8.97, 4.48, 25.4], [-7.48, 2.7, 26.26], [-8.99, 0.91, 27.04], [-7.48, 3.75, 28.45], [-8.99, 0.03, 29.26], [-7.52, 1.77, 29.93], [-5.98, 4.52, 6.84], [-4.49, 2.79, 7.79], [-5.98, 0.96, 8.5], [-4.48, 3.65, 9.97], [-5.98, 0.01, 10.78], [-4.48, 1.77, 11.61], [-5.98, 4.5, 13.04], [-4.49, 2.71, 13.87], [-5.98, 0.93, 14.7], [-4.49, 3.64, 16.14], [-5.98, 0.0, 16.97], [-4.49, 1.79, 17.79], [-5.98, 4.5, 19.23], [-4.49, 2.71, 20.06], [-5.98, 0.93, 20.89], [-4.49, 3.64, 22.33], [-5.98, 0.0, 23.16], [-4.49, 1.79, 23.98], [-5.98, 4.47, 25.4], [-4.48, 2.72, 26.24], [-5.97, 0.92, 27.02], [-4.47, 3.73, 28.45], [-5.99, 0.07, 29.22], [-4.62, 1.94, 30.08], [-2.99, 4.52, 6.84], [-1.5, 2.79, 7.79], [-2.98, 0.96, 8.5], [-1.49, 3.65, 9.97], [-2.99, 0.01, 10.78], [-1.49, 1.77, 11.61], [-2.99, 4.5, 13.04], [-1.5, 2.71, 13.87], [-2.99, 0.93, 14.7], [-1.5, 3.64, 16.14], [-2.99, 0.0, 16.97], [-1.5, 1.79, 17.79], [-2.99, 4.5, 19.23], [-1.5, 2.71, 20.06], [-2.99, 0.93, 20.89], [-1.5, 3.64, 22.33], [-2.99, 0.0, 23.16], [-1.5, 1.79, 23.98], [-2.98, 4.51, 25.45], [-1.51, 2.71, 26.3], [-2.99, 0.93, 27.15], [-1.53, 3.7, 28.67], [-3.14, 0.05, 29.36], [-1.31, 1.95, 30.54], [-14.96, 4.52, 6.84], [-13.46, 2.79, 7.79], [-14.95, 0.96, 8.5], [-13.46, 3.65, 9.97], [-14.95, 0.01, 10.78], [-13.46, 1.77, 11.61], [0.0, 4.5, 13.04], [-13.46, 2.71, 13.87], [0.0, 0.93, 14.7], [-13.46, 3.64, 16.14], [0.0, 0.0, 16.97], [-13.46, 1.79, 17.79], [0.0, 4.5, 19.23], [-13.46, 2.71, 20.06], [0.0, 0.93, 20.89], [-13.46, 3.64, 22.33], [0.0, 0.0, 23.16], [-13.46, 1.79, 23.98], [-0.03, 4.49, 25.43], [-13.47, 2.71, 26.25], [-0.05, 0.91, 27.11], [-13.42, 3.8, 28.4], [-14.85, 0.02, 29.32], [-13.36, 1.8, 29.75], [-9.35, 2.06, 43.55], [-9.67, 4.7, 43.36], [-9.29, 0.74, 42.19], [-9.33, 3.3, 42.1], [-8.18, 4.73, 41.3], [-8.11, 2.0, 41.21], [-10.7, 0.66, 40.99], [-10.74, 3.32, 40.88], [-6.78, 4.84, 39.82], [-11.72, 1.85, 39.72], [-7.76, 3.36, 38.82], [-7.86, 0.6, 38.68], [-10.33, 4.7, 38.56], [-10.25, 1.93, 38.43], [-9.23, 3.45, 37.47], [-9.3, 0.46, 37.33], [-8.25, 1.98, 36.39], [-8.15, 4.62, 36.28], [-10.66, 3.3, 36.09], [-10.77, 0.53, 35.96], [-6.8, 2.05, 35.02], [-11.74, 4.46, 34.9], [-7.78, 0.55, 34.01], [-7.92, 3.27, 33.86], [-10.39, 1.83, 33.59], [-10.35, 4.53, 33.44], [-9.12, 0.59, 32.73], [-9.3, 3.0, 32.48], [-8.82, 4.69, 31.36], [-7.74, 1.89, 31.71], [-14.33, 2.06, 43.55], [-14.65, 4.7, 43.36], [-14.27, 0.74, 42.19], [-14.31, 3.3, 42.1], [-13.17, 4.73, 41.3], [-13.1, 2.0, 41.21], [-0.72, 0.66, 40.99], [-0.77, 3.32, 40.88], [-11.77, 4.84, 39.82], [-1.74, 1.85, 39.72], [-12.74, 3.36, 38.82], [-12.85, 0.6, 38.68], [-0.36, 4.7, 38.56], [-0.28, 1.93, 38.43], [-14.22, 3.45, 37.47], [-14.29, 0.46, 37.33], [-13.26, 1.98, 36.38], [-13.16, 4.63, 36.26], [-0.69, 3.3, 36.17], [-0.82, 0.53, 36.03], [-11.82, 2.06, 35.03], [-1.77, 4.46, 35.01], [-12.79, 0.57, 33.95], [-12.93, 3.26, 33.82], [-0.43, 1.85, 33.76], [-0.42, 4.55, 33.57], [-14.23, 0.61, 32.76], [-14.44, 3.03, 32.56], [-14.14, 4.72, 31.36], [-13.11, 1.92, 31.54], [-4.36, 2.06, 43.55], [-4.68, 4.7, 43.36], [-4.3, 0.74, 42.19], [-4.34, 3.3, 42.1], [-3.19, 4.73, 41.3], [-3.13, 2.0, 41.21], [-5.71, 0.66, 40.99], [-5.76, 3.32, 40.88], [-1.8, 4.84, 39.82], [-6.73, 1.85, 39.72], [-2.77, 3.36, 38.82], [-2.87, 0.6, 38.68], [-5.34, 4.7, 38.56], [-5.26, 1.93, 38.43], [-4.24, 3.45, 37.47], [-4.32, 0.46, 37.33], [-3.29, 1.98, 36.45], [-3.17, 4.63, 36.33], [-5.64, 3.29, 36.08], [-5.76, 0.52, 35.94], [-1.86, 2.06, 35.14], [-6.72, 4.45, 34.91], [-2.84, 0.56, 34.16], [-2.98, 3.27, 33.99], [-5.39, 1.82, 33.57], [-5.34, 4.5, 33.39], [-4.05, 0.56, 32.76], [-4.22, 2.97, 32.48], [-3.5, 4.69, 31.48], [-2.64, 1.85, 31.95]], "largest_force_eV_per_A": 0.045}, "notes_on_the_results": {"warnings": ["The Fermi level has reached r²SCAN's own conduction band, whose carriers hold it back, so the barriers are less sure. The edges are read just behind the relaxed atoms.", "A negative barrier's size isn't reliable, since the edges were corrected after the charge had settled, and the k-mesh misses the band's extremum. It means that there is little or no barrier, and that the other is about the gap."]}, "run_times": ["structure search with the learned potential PET-MAD and D3 (210 atoms): 557 s on 16 vCPUs (AMD EPYC).", "r²SCAN+rVV10 potentials and edges of a bulk crystal in our DFT code (6 atoms): 9 s on 16 vCPUs (AMD EPYC).", "HSE06 band edges of a bulk crystal in our DFT code (6 atoms): 8 s on 16 vCPUs (AMD EPYC).", "r²SCAN+rVV10 relaxation of a slab in our DFT code, 3 runs (90 to 210 atoms): 206 to 2,769 s each on 16 vCPUs (AMD EPYC, Intel Xeon).", "r²SCAN+rVV10 single point of a slab in our DFT code, 3 runs (90 to 210 atoms): 102 to 564 s each on 16 vCPUs (AMD EPYC, Intel Xeon)."]}